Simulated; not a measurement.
{"formula": "VW2Mo2", "space_group": "R-3m", "property": "plasma frequency and Fermi velocity", "method": {"name": "r²SCAN", "program": "The DFT code and BoltzTraP2 26.3.1", "known_error": "In our tests on 28 metals, its plasma frequencies missed the measured ones by 13% in the median and were mostly too high, most of all in the magnets Fe and FeSn, at 1.7 and 2.6 times the measured."}, "notes": ["BoltzTraP2 interpolated the bands from 2000 irreducible k-points. The sums over the Fermi surface are at 300 K, without spin–orbit coupling. The plasma frequency is Drude's, unscreened. All electrons are taken to have one mean free path λ, which isn't calculated. Correlations that make electrons heavier are left out."], "caution": "The crystal's structure or ground state is in some doubt; see the notes after the results.", "values": {"plasma_frequency_eV": 6.95, "rms_fermi_velocity_1e5_m_per_s": 8.08, "resistivity_times_mean_free_path_1e-16_ohm_m2": 8.56, "lowest_plasma_frequency_eV": 6.93, "highest_plasma_frequency_eV": 7.0, "resistivity_times_mean_free_path_along_best_axis_1e-16_ohm_m2": 8.01, "resistivity_times_mean_free_path_along_worst_axis_1e-16_ohm_m2": 8.86}, "structure": {"cell": {"a": 4.418, "c": 13.554}, "sites": [["V", "3a", 0, 0, 0], ["W", "6c", 0, 0, 0.2013], ["Mo", "6c", 0, 0, 0.3998]], "relaxed_in": "r²SCAN", "starting_structure": "a guess, made by putting other elements into another crystal's structure, and relaxing or resizing it with learned potentials"}, "ground_state": {"method": "r²SCAN", "program": "dft", "energy_above_hull_meV_per_atom": 0, "magnetic_order": "none"}, "notes_on_the_results": {"notes": ["The plasma frequency is 6.93 eV in the ab plane and 7.00 along c, with a root mean square of 6.95. On their own k-mesh, these sums have 0.43 states per eV and atom at the Fermi level.", "The resistivity times λ is 8.86 × 10⁻¹⁶ Ω m² in the ab plane and 8.01 along c, with a harmonic mean of 8.56.", "The remaining notes are on the crystal's structure and ground state.", "Learned potentials relaxed some other structures of this formula and put them higher, and DFT didn't calculate them, so one may still be lower."]}, "run_times": {"this_property": ["r²SCAN single point with band energies, 5 runs (5 atoms, 675 k-points): from 13 s (bands at 320 k-points) to 20 s (bands at 280 k-points) on 4 vCPUs (AMD EPYC), summing to 76 s.", "r²SCAN single point with band energies, 2 runs (5 atoms, 675 k-points): 12 s (bands at 786 k-points) and 14 s (bands at 2,000 k-points) on 16 vCPUs (AMD EPYC).", "BoltzTraP2, band interpolation and Boltzmann transport, 4 runs (5 atoms, 5 bands): from 8 s (146 irreducible k-points) to 27 s (2,000 irreducible k-points) on 4 vCPUs (AMD EPYC), summing to 55 s.", "Together these used 16 vCPU-minutes."]}}